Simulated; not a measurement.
{"reaction": "SiHF(CH3)2 + HF → SiHF2CH3 + CH4", "what": "Protolysis in the gas: the F of HF takes the place of CH3 on Si, and that leaves with its H.", "about": "One reaction of two uncharged molecules in the gas. The first is a precursor for atomic layer or chemical vapour deposition, a fragment of one or the product of its earlier exchanges, and the other a co-reactant, etchant, by-product or radical that it may meet. Such reactions run where doses overlap, and are only analogues of those on a surface. The reaction was listed by rule, so the same pair may react faster in another way, and its molecules may never have been made. Each is taken as a monomer, though some, such as BH3 and many of Al's, dimerise. Formulas show which atoms are joined, and no multiple bonds.", "method": {"program": "PySCF 2.15.1, in Gaussian basis sets with density fitting. Elements beyond Kr have scalar-relativistic core potentials, and lighter ones no relativity.", "search": "The learned potential OrbMol-v2 searched each molecule's shapes, conformers and spins. It sought the path from random guesses with the bonds half made, and by drawing the free molecules together, and followed each saddle down on both sides. Isomers of one complex are taken to interconvert freely.", "structures": "The lowest few forms of each molecule and the lowest path's saddles were relaxed in ωB97X-D3(BJ), in def2-TZVP with def2-SVP on C and H. So were that path's intermediates, and the reactants' complex and the deepest one where the potential binds them by over 34 kJ/mol, in one whole spin. That functional also gave the harmonic vibrations (by finite differences), the dipoles, the Mayer bond orders and the Hirshfeld charges, whose free atoms are spherical, spin-restricted Hartree–Fock ones.", "energies": "Single points on those structures in def2-TZVPD, with no counterpoise correction. ωB97M-V is the main method, and each molecule has the spin that is lowest in it. Open shells are unrestricted, and so is a singlet saddle, pair's complex or molecule with a partly filled d shell, where ωB97X-D3(BJ) finds that lower. Those states were tested for stability only in that functional, from which the others start. The d⁰ molecules of Cr, Ru and Os were tested too, unless a doubt says otherwise, but are taken as open shells only where all four functionals prefer that by 8 kJ/mol or more, since exact exchange favours it. Other singlet molecules are restricted and untested. r²SCAN has no exact exchange, and usually puts barriers too low. Spin–orbit coupling is left out, but for the levels of free O, OH and halogen atoms, which are from separate first-order PBE0 runs in our DFT code.", "CCSD(T)": "On restricted Hartree–Fock orbitals with a frozen core, in def2-TZVPP, plus MP2's change on going to def2-QZVPP. It isn't extrapolated to a complete basis. Transition metals' outer s and p shells, and the d shells of Ga to Br and In to I, are correlated in these valence bases with no counterpoise correction, which overbinds their saddles and complexes (by up to 26 kJ/mol, or 39%, in a few tests in MP2).", "thermal_terms": "Ideal gases at 1 bar, of rigid rotors with unscaled harmonic vibrations, each in one conformer. The entropy of modes under about 100 cm⁻¹ is damped by Grimme's formula. All the methods share these terms.", "rates": "Transition-state theory from the free reactants over each saddle, with Eckart's tunnelling. That is in series with their meeting, as hard spheres 5 Å across, and with the products' parting, by detailed balance with such a meeting (or for a single product, with its falling apart at kT/h). They're forward rates, in the limit of high pressure, with any complex in a steady state. An error of 10 kJ/mol changes one eightfold at 300 °C. The shared entropies' error can be tenfold too, and isn't in the spread."}, "known_errors": ["Against measurements on small molecules, ωB97M-V missed three of our five marks. Its reaction enthalpies are off by 7 kJ/mol on average (8%) in 27 cases with no transition metal, which passed, and by 20 (24%) in 14 with one, which missed. Its 16 rates of abstraction are off threefold on average, which passed. Its 12 other rates are off twentyfold, and their changes between like cases by 106%, which missed. The worst are its only two of transition metals: Ti(NMe2)4 with NH3 is ten million times too slow, for no known reason, and Fe(CO)4 with H2, which changes spin, 20,000 times too fast. Its 20 activation energies are off by 7 kJ/mol (42%), which missed. In that order CCSD(T), which lacks that Ti case, is off by 6%, 16%, elevenfold, eightfold and 21%. Four more cases have no calculated rate. Nearly all the rates are of silanes and germanes, and none is of Mo, W, Ru, Rh or Ir, nor of an exchange between centres, a silylation, an addition to an oxo or a transfer of O.", "In 47 random cases with a rate, most of them small, a separate search from other random starts gave one over ten times higher in 1 (2%), by 300,000 times, and over ten times lower in 2.", "DFT refines only the potential's lowest saddle for a stage, unless that fails. "], "molecules": {"SiHF(CH3)2": {"spin": "singlet", "reacting_bonds": ["Si–C 1.86 Å, order 1.12"], "charges_e": ["Si +0.44"], "dipole_D": 1.92, "symmetry_number": 1}, "HF": {"spin": "singlet", "reacting_bonds": ["H–F 0.93 Å, order 0.97"], "dipole_D": 1.9, "symmetry_number": 1}, "SiHF2CH3": {"spin": "singlet", "reacting_bonds": ["Si–F 1.60 Å, order 1.11"], "charges_e": ["Si +0.52"], "dipole_D": 2.2, "symmetry_number": 1}, "CH4": {"spin": "singlet", "reacting_bonds": ["H–C 1.10 Å, order 1.00"], "dipole_D": 0.0, "symmetry_number": 12}}, "reaction_enthalpy_at_298_K_kJ_mol": {"ωB97M-V": -151.3, "PW6B95-D3(BJ)": -154.0, "PBE0-D3(BJ)": -143.3, "r²SCAN-D4": -156.5, "CCSD(T)": -152.8, "range": "13.2 kJ/mol, 9% of their mean size", "signs": "agree"}, "of_which_zero_point_kJ_mol": 4.5, "reaction_entropy_at_298_K_J_mol_K": -4.6, "ωB97M-V_reaction_free_energy_at_1_bar_kJ_mol": {"100 °C": -149.6, "200 °C": -148.7, "300 °C": -147.7, "400 °C": -146.4}, "paths": [{"whole_spin": "singlet", "tries": 192, "path": "The lowest found. A lower one may exist.", "stages": [{"saddle_between": "the reactants' complex and the products' complex, by descents in DFT", "imaginary_mode_cm-1": "920i", "enthalpy_over_the_free_reactants_at_298_K_kJ_mol": {"ωB97M-V": 118.4, "PW6B95-D3(BJ)": 117.6, "PBE0-D3(BJ)": 114.0, "r²SCAN-D4": 102.8, "CCSD(T)": 134.8, "range": "32.0 kJ/mol, 27% of their mean size", "signs": "agree"}, "of_which_zero_point_kJ_mol": 1.4, "entropy_at_298_K_J_mol_K": -146.3, "parting": ["Si–C 2.10 Å, order 0.68", "H–F 1.23 Å, order 0.35"], "forming": ["Si–F 1.97 Å, order 0.50", "H–C 1.31 Å, order 0.47"], "other_bonds_between_the_two": ["Si–H 1.79 Å, order 0.15"], "charge_on_the_first_reactants_atoms_e": 0.11, "structure_Å": "C 0.00 0.00 0.00; H -0.20 1.07 0.13; H -0.86 -0.54 0.44; H 0.89 -0.31 0.56; Si 0.89 0.15 -1.89; H 1.80 -0.95 -2.25; C 0.09 1.28 -3.11; H -0.83 1.71 -2.68; H 0.76 2.11 -3.38; H -0.20 0.73 -4.01; F 1.99 1.15 -1.19; F -0.58 -1.13 -2.16; H -0.44 -0.68 -1.03"}]}], "rates": {"°C": [100, 200, 300, 400], "log10_rate_constant_cm3_per_molecule_and_s": {"ωB97M-V": [-30.4, -26.8, -24.5, -22.8], "PW6B95-D3(BJ)": [-30.3, -26.7, -24.4, -22.7], "PBE0-D3(BJ)": [-29.8, -26.3, -24.1, -22.4], "r²SCAN-D4": [-28.2, -25.1, -23.0, -21.6], "CCSD(T)": [-32.7, -28.6, -26.0, -24.1], "range": [4.5, 3.5, 3.0, 2.5]}, "ωB97M-V_log10_chance_per_collision": [-21.1, -17.6, -15.3, -13.7], "ωB97M-V_limited_at_300_°C_by": "a saddle", "ωB97M-V_tunnelling_factor_at_the_highest_saddle": [1.8, 1.4, 1.3, 1.2]}, "run_times": ["search over shapes, conformers and spins, with the learned potential OrbMol-v2, 4 runs (2 to 11 atoms): 9 to 21 s each on 4 vCPUs (AMD EPYC, Intel Xeon).", "ωB97X-D3(BJ) relaxations and vibrations, and single points in four functionals, in PySCF, 4 runs (2 to 11 atoms): 10 to 176 s each on 4 vCPUs (AMD EPYC).", "search for a reaction's path, with the learned potential OrbMol-v2, 2 runs (13 atoms): 271 to 397 s each on 16 vCPUs (AMD EPYC).", "ωB97X-D3(BJ) saddle search and vibrations, and single points in four functionals, in PySCF (13 atoms): 660 s on 8 vCPUs (AMD EPYC).", "CCSD(T) in a triple-zeta basis, and MP2 in that and a quadruple-zeta one, in PySCF, 3 runs (8 to 13 atoms): 123 to 730 s each on 8 vCPUs (AMD EPYC, Intel Xeon).", "CCSD(T) in a triple-zeta basis, and MP2 in that and a quadruple-zeta one, in PySCF, 2 runs (2 to 5 atoms): 4 to 7 s each on 4 vCPUs (AMD EPYC)."]}